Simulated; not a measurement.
{"material": "Cmc2₁ Si₂N₂O(100) on Pnma LaFeO₃(110)", "family": "junctions of semiconductors and insulators", "design": {"substrate": "LaFeO3", "film": "Si2N2O", "fit": 1}, "method": "One abrupt interface between two stoichiometric slabs in vacuum, at 0 K, with the film strained to the substrate. Indices are on the axes of each space group's standard setting. Each crystal was relaxed beforehand in r²SCAN+rVV10 in VASP. The learned potential PET-MAD ranked its faces and endings, and with D3 chose the arrangement, and but for magnetic metals and some other magnets set the film's thinning and inner displacements and each slab's far face, which DFT holds as they are. r²SCAN+rVV10 in our DFT code (PAW, 480 eV, dipole correction) relaxed up to 6 Å on each side of the interface, and the same atoms of each slab alone, for up to three pairs of endings. The values are those of the pair with the highest work of separation less the cost of its two cuts, which is the potential's less what the bare slabs gain in DFT. That pair's bare film is then compared, by its shape, with a table, made once beforehand, of the substrates that this library's calculations relaxed for the same cut of its face. Here the most like of them lies clearly above the lowest in a cell that tiles this one, of those with no more paired anions. So the film is also started from that lowest slab, strained to fit, and relaxed and run in the same way as the search's. It ends 0.31 J/m² lower, so the work of separation, the film's bare levels and the dipole are that film's. The field that carries the film's band edges to the interface in the joined cell is still fitted with the search's own film. Band edges are those of the unstrained bulk crystals in HSE06, plus any spin–orbit shift, lined up by the atoms' potentials in each slab's middle, and followed to the interface along any field there.", "check_against_measurements": {"summary": "The valence offsets were compared with published measurements on 103 pairs, whatever face was measured, and the conduction offsets on 40, many of them derived from measured gaps. They were 0.91 and 0.93 eV off (root mean square). Half of the valence offsets were within 0.38 eV, but 19 missed by over 1 eV, and the worst by 3.9 eV. Sorted afterwards, those with a face that is said to be made neutral by a partly filled plane, or with a warning of a field, did no better than predicting no change, and those with a gap of over 6 eV were about 1.2 eV off. The work and the dipole are unchecked. About a fifth of the library was added after this comparison: most of its magnets, ordered alloys and semimetals, every crystal of over 24 atoms, and those with Pr, Nd or a noble gas.", "properties": {"valence offset": {"bar": "missed, with a mean error in a change of 0.92 eV, against a bar of 0.35 and 1.76 for predicting no change", "least_change_taken_as_resolved": "0.95 eV"}, "conduction offset": {"bar": "missed, with a mean error in a change of 0.70 eV, against a bar of 0.35 and 1.42 for predicting no change", "least_change_taken_as_resolved": "0.95 eV"}}}, "warnings": ["HSE06 can miss a magnet's gap by over 1 eV. It makes those of iron(III)'s and chromium(III)'s oxides too wide, and those of manganese(II)'s compounds too narrow.", "Nothing tests how far the two crystals would react in time, or whether this interface could be grown. Other faces, endings or oxygen contents can give very different values."], "caution": "Some of these results are doubtful; see the notes after them.", "substrate": {"formula": "LaFeO3", "space_group": "Pnma", "lattice_lengths_A": [5.544, 7.82, 5.533], "face": "(110)", "cells_in_the_ending": 1, "outer_planes_before_relaxing": "LaO₂, O at 0.4 Å, Fe₂ at 1.2 Å, LaO₃ at 2.2 Å (the cut goes through a plane of La₂O₅, and leaves it partly filled, with LaO₂)", "on_the_relaxed_bare_face": "each element's outermost atom lies at a depth of 0.0 Å for La, 0.1 Å for O and 1.0 Å for Fe", "space_group_note": "The group is that without the spins. The cell was relaxed in a magnetic order of lower symmetry.", "hse06_gap_eV": 3.66, "r2scan_rvv10_gap_without_spin_orbit_coupling_eV": 1.7, "spin_orbit_coupling_included": false, "bare_ionisation_energy_eV": null, "bare_electron_affinity_eV": null}, "film": {"formula": "Si2N2O", "space_group": "Cmc2_1", "lattice_lengths_A": [8.874, 5.489, 4.849], "face": "(100)", "cells_in_the_ending": 1, "outer_planes_before_relaxing": "O, Si₂ at 1.6 Å, N₂ at 1.9 Å, N₂ at 2.5 Å (the cut goes through a plane of O₂, and leaves it partly filled, with O)", "on_the_relaxed_bare_face": "each element's outermost atom lies at a depth of 0.0 Å for O, 1.2 Å for Si and 1.4 Å for N", "note": "The lattice lengths are the unstrained crystal's, and the bare levels the strained film's.", "hse06_gap_eV": 6.65, "r2scan_rvv10_gap_without_spin_orbit_coupling_eV": 5.54, "spin_orbit_coupling_included": false, "bare_ionisation_energy_eV": 8.05, "bare_electron_affinity_eV": 1.4}, "fit": "2 cells of Si₂N₂O(100) on 1 of LaFeO₃(110), with [010] along [001], in 53.0 Å² and 180 atoms; the film is strained by +0.8% and −1.2% in the plane and +0.0% along its normal", "values": {"valence_offset_eV": -0.77, "conduction_offset_eV": 2.23, "work_of_separation_J_per_m2": 3.04, "shortest_distance_across_A": 1.62, "interface_dipole_eV": null, "alignment": "straddling (type I), with the lower conduction edge in LaFeO₃ and the higher valence edge in LaFeO₃"}, "standard_errors": {}, "definitions": {"valence_offset_eV": "The film's valence edge less the substrate's.", "conduction_offset_eV": "The film's conduction edge less the substrate's.", "work_of_separation_J_per_m2": "The energy to part the interface into two relaxed slabs, with the film still strained.", "shortest_distance_across_A": "The shortest distance between an atom of the substrate and one of the film.", "interface_dipole_eV": "How far joining raises the film's levels against the substrate's, from where a common vacuum level puts them."}, "search": ["the learned potential PET-MAD, with D3's dispersion, relaxed 96 placings of 3 pairs of endings, and has a work of separation of 3.36 J/m² for this one, against its own bare slabs", "LaFeO₃ ends, before relaxing and in one cell of its face, in LaO₂, O at 0.4 Å, Fe₂ at 1.2 Å, LaO₃ at 2.2 Å (the cut goes through a plane of La₂O₅, and leaves it partly filled, with LaO₂)", "Si₂N₂O ends, before relaxing and in one cell of its face, in O, Si₂ at 1.6 Å, N₂ at 1.9 Å, N₂ at 2.5 Å (the cut goes through a plane of O₂, and leaves it partly filled, with O)", "the potential has no spin, and was given Ga in place of Fe"], "other_endings": ["with LaFeO₃ ending in LaO₂, O at 0.5 Å, Fe₂ at 1.3 Å, LaO₃ at 2.3 Å (the cut goes through a plane of La₂O₅, and leaves it partly filled, with LaO₂), the search's own cells rank 0.31 J/m² behind in the same DFT, and that pair was taken no further", "with LaFeO₃ ending in another arrangement of the same planes, the search's own cells rank 0.99 J/m² behind in the same DFT, and that pair was taken no further"], "bonding": "shortest distance across 1.62 Å (Si–O, the film's atom first); contacts within 1.17 times their covalent radii and 0.7 Å of both atoms' shortest: Si–O 3.8 per nm² at 1.62–1.63 Å, O–Fe 1.9 per nm² at 2.08 Å, O–La 5.7 per nm² at 2.38–2.64 Å", "magnetism": ["bulk LaFeO₃ is antiferromagnetic, with 4.0 µB on Fe, which came lowest from 4 collinear starts in VASP's r²SCAN before it was relaxed, by 93 meV for each magnetic atom; longer and non-collinear orders weren't tried, and the real crystal's may differ", "in our DFT code's spheres, which differ from VASP's, its magnetic atoms nearest the interface have 3.6 µB on Fe, against 3.4 to 3.6 µB on Fe at the bare face; inside the slab they have 3.7 to 3.8 µB on Fe", "LaFeO₃'s cells are counted as magnetic ones, and its slab's moments needn't cancel", "LaFeO₃'s edges leave out spin–orbit coupling", "with spins started as in the bulk, the joined cell has 0.0 µB, and its parts 0.0"], "moments_of_the_structures_atoms_bohr_magnetons": [-0.2, -0.18, -0.02, -0.19, -3.41, -3.49, -0.03, -0.01, -0.08, 0.12, -0.04, -0.06, -0.0, -0.08, 3.69, 3.67, 0.01, -0.0, 0.0, -0.03, -0.03, -0.02, 0.0, -0.06, -3.77, -3.74, -0.0, -0.0, 0.01, 0.01, 0.0, 0.01, -0.0, -0.0, 3.78, 3.78, 0.0, 0.0, -0.0, -0.0, 0.01, 0.0, -0.0, -0.01, -3.78, -3.79, -0.0, 0.0, -0.01, 0.01, -0.01, 0.01, 0.0, 0.0, 3.79, 3.76, 0.02, -0.0, -0.0, -0.01, -0.02, -0.0, -0.0, -0.0, -3.74, -3.71, 0.03, 0.0, 0.11, 0.12, 0.06, -0.05, 0.0, -0.0, 3.65, 3.59, 0.2, 0.01, 0.08, 0.08, -0.0, -0.0, -0.0, -0.0, -0.0, 0.0, 0.0, -0.0, 0.0, 0.0, 0.0, -0.0, 0.0, 0.0, 0.0, -0.0, 0.0, -0.0, -0.0, 0.0, 0.0, -0.0, 0.0, -0.0, -0.0, -0.0, -0.0, -0.0, -0.0, 0.0, 0.0, 0.0, 0.0, 0.0, 0.0, 0.0, 0.0, 0.0, 0.0, 0.0, 0.0, 0.0, 0.0, 0.0, 0.0, 0.0, 0.0, 0.0, 0.0, 0.07, -0.0, -0.0, 0.0, 0.0, 0.0, -0.0, 0.0, -0.0, -0.0, 0.0, 0.0, 0.0, -0.0, 0.0, 0.0, 0.0, -0.0, 0.0, -0.0, 0.0, 0.0, 0.0, -0.0, -0.0, -0.0, 0.0, 0.0, -0.0, -0.0, 0.0, 0.0, -0.0, 0.0, 0.0, 0.0, 0.0, 0.0, 0.0, 0.0, 0.0, 0.0, 0.0, 0.0, 0.0, -0.0, 0.0, 0.01, 0.0, 0.0, 0.04], "structure": {"cell_A": [[5.533, 0.0, 0.0], [0.0, 9.585, 0.0], [0.0, 0.0, 53.76]], "symbols": "O O La O Fe Fe O La O O O O La O Fe Fe O La O O O O La O Fe Fe O La O O O O La O Fe Fe O La O O O O La O Fe Fe O La O O O O La O Fe Fe O La O O O O La O Fe Fe O La O O O O La O Fe Fe O La O O O Si Si N N N N Si Si O O Si Si N N N N Si Si O O Si Si N N N N Si Si O O Si Si N N N N Si Si O O Si Si N N N N Si Si O O Si Si N N N N Si Si O O Si Si N N N N Si Si O O Si Si N N N N Si Si O O Si Si N N N N Si Si O O Si Si N N N N Si Si O", "substrate_atoms": 80, "positions_from_the_learned_potential_A": [[5.28, 5.75, 6.55], [2.24, 7.22, 7.22], [3.23, 5.1, 6.83], [3.8, 2.83, 7.19], [2.81, 1.77, 8.26], [0.54, 6.74, 7.83], [1.46, 0.59, 8.64], [2.94, 8.13, 9.19], [2.2, 3.08, 9.43], [4.01, 5.29, 9.01], [1.21, 5.62, 9.2], [5.32, 7.96, 9.05], [5.39, 3.29, 9.24], [4.1, 0.93, 9.35], [0.16, 0.1, 10.06], [2.65, 4.8, 10.22], [1.52, 8.72, 11.05], [0.01, 6.51, 11.2], [0.38, 1.68, 11.24], [4.02, 3.74, 11.32], [1.23, 4.41, 11.52], [3.09, 6.44, 11.31], [2.83, 1.57, 11.5], [4.29, 8.92, 11.57], [2.77, 8.02, 12.46], [0.0, 3.22, 12.46], [1.21, 7.07, 13.26], [2.73, 4.91, 13.45], [2.35, 0.07, 13.52], [4.33, 2.06, 13.56], [1.56, 2.78, 13.62], [5.12, 4.77, 13.65], [5.5, 9.51, 13.72], [3.97, 7.36, 13.92], [0.0, 6.41, 14.72], [2.77, 1.62, 14.72], [1.56, 5.46, 15.52], [0.04, 3.31, 15.71], [0.41, 8.05, 15.78], [3.97, 0.46, 15.82], [1.21, 1.18, 15.88], [3.18, 3.17, 15.91], [2.8, 7.91, 15.98], [4.33, 5.76, 16.18], [2.77, 4.81, 16.98], [0.0, 0.02, 16.98], [1.21, 3.86, 17.78], [2.73, 1.71, 17.97], [2.35, 6.45, 18.05], [4.33, 8.44, 18.08], [1.56, 9.16, 18.14], [5.12, 1.57, 18.17], [5.5, 6.31, 18.24], [3.97, 4.16, 18.44], [5.52, 3.19, 19.23], [2.78, 8.01, 19.22], [1.54, 2.29, 20.07], [0.04, 0.07, 20.28], [0.34, 4.82, 20.32], [3.99, 6.82, 20.22], [1.26, 7.51, 20.33], [3.19, 0.0, 20.41], [2.76, 4.76, 20.42], [4.3, 2.59, 20.7], [2.81, 1.64, 21.51], [5.53, 6.43, 21.37], [1.36, 0.67, 22.26], [2.73, 8.21, 22.57], [2.34, 3.29, 22.53], [4.27, 5.34, 22.62], [1.5, 5.89, 22.59], [5.1, 7.97, 22.4], [5.48, 3.07, 22.73], [4.3, 1.03, 22.93], [0.22, 0.19, 23.77], [2.76, 4.75, 23.61], [1.23, 8.41, 24.4], [5.42, 6.61, 24.44], [1.12, 1.55, 24.87], [2.0, 5.71, 25.07], [4.49, 5.88, 47.21], [4.71, 1.38, 45.73], [0.79, 3.86, 45.17], [4.89, 3.06, 45.15], [0.75, 5.49, 45.11], [3.55, 5.5, 44.55], [2.15, 3.07, 44.64], [3.66, 3.85, 44.24], [2.04, 1.41, 44.23], [1.66, 5.99, 42.66], [3.95, 3.54, 42.66], [1.98, 1.44, 41.09], [3.65, 3.84, 41.09], [2.12, 3.11, 40.73], [3.5, 5.5, 40.72], [0.73, 5.5, 40.16], [4.89, 3.11, 40.16], [0.88, 3.84, 39.79], [4.75, 1.44, 39.79], [4.43, 5.97, 38.22], [1.22, 3.58, 38.22], [4.75, 1.44, 36.65], [0.88, 3.84, 36.66], [4.89, 3.11, 36.29], [0.73, 5.5, 36.28], [3.5, 5.5, 35.72], [2.12, 3.11, 35.72], [3.65, 3.84, 35.35], [1.98, 1.44, 35.35], [1.66, 5.97, 33.79], [3.98, 3.58, 33.78], [1.98, 1.44, 32.22], [3.65, 3.84, 32.22], [2.12, 3.11, 31.85], [3.5, 5.5, 31.85], [0.73, 5.5, 31.28], [4.89, 3.11, 31.28], [0.88, 3.84, 30.92], [4.75, 1.44, 30.92], [4.44, 6.0, 29.36], [1.22, 3.54, 29.35], [4.72, 1.4, 27.73], [0.95, 3.78, 27.77], [4.97, 3.06, 27.35], [0.84, 5.48, 27.48], [3.69, 5.46, 26.93], [2.2, 3.11, 26.81], [3.74, 3.81, 26.43], [1.87, 1.48, 26.32], [4.05, 3.84, 24.82], [4.49, 1.09, 47.21], [4.71, 6.17, 45.73], [0.79, 8.65, 45.17], [4.89, 7.85, 45.15], [0.75, 0.7, 45.11], [3.55, 0.71, 44.55], [2.15, 7.87, 44.64], [3.66, 8.64, 44.24], [2.04, 6.2, 44.23], [1.66, 1.2, 42.66], [3.95, 8.34, 42.66], [1.98, 6.23, 41.09], [3.65, 8.63, 41.09], [2.12, 7.9, 40.73], [3.5, 0.71, 40.72], [0.73, 0.71, 40.16], [4.89, 7.9, 40.16], [0.88, 8.63, 39.79], [4.75, 6.23, 39.79], [4.43, 1.18, 38.22], [1.22, 8.37, 38.22], [4.75, 6.23, 36.65], [0.88, 8.63, 36.66], [4.89, 7.9, 36.29], [0.73, 0.71, 36.28], [3.5, 0.71, 35.72], [2.12, 7.9, 35.72], [3.65, 8.63, 35.35], [1.98, 6.23, 35.35], [1.66, 1.18, 33.79], [3.98, 8.37, 33.78], [1.98, 6.23, 32.22], [3.65, 8.63, 32.22], [2.12, 7.9, 31.85], [3.5, 0.71, 31.85], [0.73, 0.71, 31.28], [4.89, 7.9, 31.28], [0.88, 8.63, 30.92], [4.75, 6.23, 30.92], [4.42, 1.19, 29.32], [1.18, 8.36, 29.35], [4.87, 6.24, 27.84], [0.93, 8.62, 27.76], [4.97, 7.87, 27.32], [0.74, 0.69, 27.39], [3.45, 0.73, 26.72], [2.23, 7.82, 26.96], [3.65, 8.64, 26.41], [2.18, 6.16, 26.64], [3.94, 8.38, 24.86]], "relaxed_positions_A": [[5.28, 5.75, 6.55], [2.24, 7.22, 7.22], [3.23, 5.1, 6.83], [3.8, 2.83, 7.19], [2.81, 1.77, 8.26], [0.54, 6.74, 7.83], [1.46, 0.59, 8.64], [2.94, 8.13, 9.19], [2.2, 3.08, 9.43], [4.01, 5.29, 9.01], [1.21, 5.62, 9.2], [5.32, 7.96, 9.05], [5.39, 3.29, 9.24], [4.1, 0.93, 9.35], [0.16, 0.1, 10.06], [2.65, 4.8, 10.22], [1.52, 8.72, 11.05], [0.01, 6.51, 11.2], [0.38, 1.68, 11.24], [4.02, 3.74, 11.32], [1.23, 4.41, 11.52], [3.09, 6.44, 11.31], [2.83, 1.57, 11.5], [4.29, 8.92, 11.57], [2.77, 8.02, 12.46], [0.0, 3.22, 12.46], [1.21, 7.07, 13.26], [2.73, 4.91, 13.45], [2.35, 0.07, 13.52], [4.33, 2.06, 13.56], [1.56, 2.78, 13.62], [5.12, 4.77, 13.65], [5.5, 9.51, 13.72], [3.97, 7.36, 13.92], [0.0, 6.41, 14.72], [2.77, 1.62, 14.72], [1.56, 5.46, 15.52], [0.04, 3.31, 15.71], [0.41, 8.05, 15.78], [3.97, 0.46, 15.82], [1.21, 1.18, 15.88], [3.18, 3.17, 15.91], [2.8, 7.91, 15.98], [4.33, 5.76, 16.18], [2.77, 4.81, 16.98], [0.0, 0.02, 16.98], [1.21, 3.86, 17.78], [2.73, 1.71, 17.97], [2.35, 6.45, 18.05], [4.33, 8.44, 18.08], [1.56, 9.16, 18.14], [5.12, 1.57, 18.17], [5.5, 6.31, 18.24], [3.97, 4.16, 18.44], [5.54, 3.2, 19.25], [2.78, 8.02, 19.24], [1.58, 2.28, 20.06], [0.03, 0.09, 20.27], [0.39, 4.86, 20.28], [3.97, 6.81, 20.26], [1.22, 7.54, 20.35], [3.18, 0.0, 20.43], [2.76, 4.73, 20.42], [4.33, 2.62, 20.74], [2.81, 1.62, 21.56], [5.53, 6.44, 21.39], [1.27, 0.66, 22.29], [2.71, 8.21, 22.57], [2.31, 3.29, 22.55], [4.28, 5.33, 22.63], [1.51, 5.92, 22.61], [5.08, 8.02, 22.45], [5.46, 2.99, 22.84], [4.18, 1.02, 22.93], [0.12, 0.06, 23.78], [2.74, 4.76, 23.6], [1.25, 8.32, 24.4], [5.41, 6.54, 24.48], [1.12, 1.51, 24.88], [1.99, 5.71, 25.12], [4.5, 5.88, 47.23], [4.72, 1.38, 45.76], [0.8, 3.86, 45.19], [4.9, 3.06, 45.18], [0.76, 5.49, 45.14], [3.56, 5.5, 44.58], [2.17, 3.08, 44.66], [3.67, 3.85, 44.26], [2.05, 1.41, 44.25], [1.67, 5.99, 42.69], [3.96, 3.55, 42.69], [1.99, 1.44, 41.12], [3.66, 3.84, 41.12], [2.13, 3.11, 40.76], [3.51, 5.5, 40.75], [0.75, 5.5, 40.19], [4.9, 3.11, 40.18], [0.89, 3.84, 39.82], [4.76, 1.44, 39.82], [4.44, 5.98, 38.25], [1.23, 3.58, 38.25], [4.76, 1.44, 36.68], [0.89, 3.84, 36.68], [4.9, 3.11, 36.32], [0.74, 5.5, 36.31], [3.51, 5.5, 35.75], [2.13, 3.11, 35.74], [3.66, 3.84, 35.38], [1.99, 1.44, 35.38], [1.67, 5.98, 33.81], [3.99, 3.58, 33.81], [1.99, 1.44, 32.24], [3.66, 3.84, 32.24], [2.13, 3.11, 31.88], [3.51, 5.5, 31.87], [0.75, 5.5, 31.31], [4.9, 3.11, 31.31], [0.89, 3.84, 30.94], [4.76, 1.44, 30.94], [4.43, 6.0, 29.39], [1.24, 3.54, 29.38], [4.73, 1.41, 27.76], [0.96, 3.79, 27.8], [4.98, 3.07, 27.39], [0.85, 5.5, 27.53], [3.71, 5.48, 26.94], [2.21, 3.13, 26.82], [3.76, 3.82, 26.45], [1.87, 1.49, 26.33], [4.12, 3.85, 24.86], [4.5, 1.09, 47.23], [4.72, 6.17, 45.76], [0.8, 8.65, 45.19], [4.9, 7.85, 45.18], [0.76, 0.7, 45.14], [3.56, 0.71, 44.58], [2.17, 7.87, 44.66], [3.67, 8.64, 44.26], [2.05, 6.2, 44.25], [1.67, 1.2, 42.69], [3.96, 8.34, 42.69], [1.99, 6.23, 41.12], [3.66, 8.63, 41.12], [2.13, 7.9, 40.76], [3.51, 0.71, 40.75], [0.75, 0.71, 40.19], [4.9, 7.9, 40.18], [0.89, 8.63, 39.82], [4.76, 6.23, 39.82], [4.44, 1.18, 38.25], [1.23, 8.37, 38.25], [4.76, 6.23, 36.68], [0.89, 8.63, 36.68], [4.9, 7.9, 36.32], [0.74, 0.71, 36.31], [3.51, 0.71, 35.75], [2.13, 7.9, 35.74], [3.66, 8.63, 35.38], [1.99, 6.23, 35.38], [1.67, 1.18, 33.81], [3.99, 8.37, 33.81], [1.99, 6.23, 32.24], [3.66, 8.63, 32.24], [2.13, 7.9, 31.88], [3.51, 0.71, 31.87], [0.75, 0.71, 31.31], [4.9, 7.9, 31.31], [0.89, 8.63, 30.94], [4.76, 6.23, 30.94], [4.42, 1.18, 29.35], [1.2, 8.35, 29.38], [4.88, 6.26, 27.88], [0.95, 8.64, 27.79], [4.99, 7.89, 27.35], [0.75, 0.7, 27.42], [3.47, 0.75, 26.74], [2.25, 7.85, 26.98], [3.67, 8.66, 26.44], [2.19, 6.17, 26.67], [3.99, 8.41, 24.87]], "largest_force_eV_per_A": 0.057}, "notes_on_the_results": {"warnings": ["LaFeO₃'s bare levels, and so the dipole, are those of its partly filled plane, and may be far from a real surface's. So may the line-up, where the crystals hardly bond.", "Alone, the slab of Si₂N₂O has states deep in its gap, as a face that isn't fully reconstructed does. Its bare levels, the dipole and the work may therefore be far from a real surface's, and so may the line-up where the crystals hardly bond.", "The joined cell has rearranged, moving an atom of O in LaFeO₃ by 3.6 Å, and another search could end elsewhere.", "Alone, the slab of Si₂N₂O has rearranged, moving an atom of O by 1.6 Å. Its bare levels are that slab's, and the work is measured against it.", "The joined cell is the search's own, and wasn't started again from the lower bare film, so it may not be the lowest. A lower one would have a higher work, and could have another line-up and dipole.", "The comparison with measurements had each search's own bare slabs and joined cell, so it doesn't test a work that is found this way."], "why_null": "Values of bare_ionisation_energy_eV, bare_electron_affinity_eV and interface_dipole_eV that aren't known to be sound are left out."}, "run_times": ["structure search with the learned potential PET-MAD and D3 (180 atoms): 875 s on 16 vCPUs (AMD EPYC).", "r²SCAN+rVV10 potentials and edges of a bulk crystal in our DFT code, 2 runs (10 to 20 atoms): 11 to 12 s each on 16 vCPUs (AMD EPYC).", "HSE06 band edges of a bulk crystal in our DFT code, 2 runs (10 to 20 atoms): 7 to 29 s each on 16 vCPUs (AMD EPYC).", "r²SCAN+rVV10 relaxation of a slab in our DFT code, 7 runs (80 to 180 atoms): 113 to 2,072 s each on 16 vCPUs (AMD EPYC, Intel Xeon).", "r²SCAN+rVV10 single point of a slab in our DFT code, 7 runs (80 to 180 atoms): 27 to 387 s each on 16 vCPUs (AMD EPYC, Intel Xeon).", "r²SCAN+rVV10 relaxation of the film that starts from the table's slab in our DFT code (100 atoms): 660 s on 16 vCPUs (Intel Xeon).", "r²SCAN+rVV10 single point of the film that starts from the table's slab in our DFT code (100 atoms): 48 s on 16 vCPUs (Intel Xeon).", "HSE06 band edges of LaFeO₃, at listed points and over the zone, in our DFT code (20 atoms): 39 s on 16 vCPUs (Intel Xeon).", "HSE06 band edges of Si₂N₂O, at listed points and over the zone, in our DFT code (10 atoms): 11 s on 16 vCPUs (AMD EPYC)."]}